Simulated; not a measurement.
{"property": "segregation of a dopant, solute or vacancy to a planar fault", "host": "RhAl", "host_structure": "B2", "fault": "antiphase boundary on (1 1 0), with a shift of 1/2[1 -1 1]", "guest": "Mn on a site of Rh", "series": ["Guests on sites of Rh at the antiphase boundary on (1 1 0), with a shift of 1/2[1 -1 1] in B2 RhAl"], "definition": "A segregation energy is that of the cell with the guest at a site, less that with it at the reference, 11.6 Å from the fault's middle. A negative one means that the fault binds the guest. As the clean fault relaxed, its two sides moved 0.8 Å sideways from the ideal structure's.", "method": "r²SCAN, with plane waves and PAW, in a fixed periodic cell of 132 sites, in which the faults lie 23 Å apart and the guest 8.4 Å from its images. The learned potential PET-MAD, which knows no charge, relaxed 15 starts, with the guest or its neighbours pushed off each site. r²SCAN relaxed every atom, from each ideal site, keeping each start's symmetry. The plane waves faded out smoothly about a cutoff of 480 eV, with Gaussian smearing of 0.2 eV, and energies are taken to zero width. It was relaxed on 3×3×1 k-points, and its energy is on 9×8×2. The DFT code's search for lower electronic states ran on each final structure, on the coarser mesh, and included magnetic ones. PBEsol and RPBE repeated the main sites as single points on r²SCAN's structures, at 360 and 360 eV. The structures were scaled by 0.998 for PBEsol and 1.014 for RPBE, which brings the pure host to that functional's own volume. There is no spin–orbit coupling, and no vibration or temperature. Neighbours are listed out to 3.15 Å, or to 1.22 times the nearest one's distance if that is more.", "known_errors": "These segregation energies haven't been checked against measurements. Wider or longer cells, or denser k-meshes, moved the energies of ten substitutional solutes in nonmagnetic elemental metals by 0.005 eV (5%) on average, and at most by 0.02. Larger cells weren't tried in compounds. A search with three times the starts and no symmetry changed one of 13 cases drawn at random, none of them an interstitial, by over 0.01 eV. That was Ni in TiN, by 0.06, which can leave its site in several directions. A metal's expansion is an estimate, corrected by the finer mesh's stress and a guessed stiffness, and can differ by 0.05 Å from its relaxed structure's.", "doubts": ["Some of these results are doubtful; see the notes after them."], "segregation_energy_on_the_site_nearest_the_fault's_middle_eV": {"r2SCAN": -0.754, "PBEsol": -0.079, "RPBE": -0.342}, "agreement": "The methods agree on the sign. They span 0.675, or 172% of their mean size.", "sites": [{"height_ang": 1.15, "segregation_energy_eV": {"r2SCAN": -0.754, "PBEsol": -0.079, "RPBE": -0.342}, "r2SCAN": {"without_the_guest": {"neighbours_ang": "2 Al at 2.518, 1 Al at 2.560, 2 Al at 2.568, 2 Al at 2.594, 1 Rh at 2.924, 2 Rh at 2.979, 2 Rh at 2.995, 1 Rh at 3.028", "bader_charge_e": -2.16}, "neighbours_ang": "1 Al at 2.620, 2 Al at 2.627, 2 Al at 2.685, 2 Al at 2.707, 2 Rh at 2.782, 2 Rh at 2.910, 1 Rh at 2.982, 1 Rh at 3.033", "move_off_the_site_ang": 0.19, "bader_charge_e": 0.06, "moment_muB": 3.6, "segregation_on_the_coarser_mesh_eV": -0.767}}, {"height_ang": 3.26, "segregation_energy_eV": {"r2SCAN": -0.296, "PBEsol": 0.29, "RPBE": 0.013}, "r2SCAN": {"without_the_guest": {"neighbours_ang": "2 Al at 2.539, 4 Al at 2.580, 2 Al at 2.648, 1 Rh at 2.924, 1 Rh at 2.955, 1 Rh at 2.972, 2 Rh at 2.979, 1 Rh at 3.028", "bader_charge_e": -2.08}, "neighbours_ang": "2 Al at 2.636, 2 Al at 2.644, 2 Al at 2.654, 2 Al at 2.681, 1 Rh at 2.781, 2 Rh at 2.930, 1 Rh at 2.940, 1 Rh at 2.955, 1 Rh at 2.960", "move_off_the_site_ang": 0.07, "bader_charge_e": 0.09, "moment_muB": 3.39, "segregation_on_the_coarser_mesh_eV": -0.311}}, {"height_ang": 5.34, "segregation_energy_eV": {"r2SCAN": -0.116}, "r2SCAN": {"without_the_guest": {"neighbours_ang": "2 Al at 2.559, 4 Al at 2.580, 2 Al at 2.621, 1 Rh at 2.955, 2 Rh at 2.971, 3 Rh at 2.978", "bader_charge_e": -2.09}, "neighbours_ang": "2 Al at 2.631, 4 Al at 2.640, 2 Al at 2.659, 1 Rh at 2.869, 1 Rh at 2.904, 2 Rh at 2.934, 2 Rh at 2.954", "move_off_the_site_ang": 0.04, "bader_charge_e": 0.02, "moment_muB": 3.35, "segregation_on_the_coarser_mesh_eV": -0.144}}, {"height_ang": 9.54, "segregation_energy_eV": {"r2SCAN": -0.001}, "r2SCAN": {"without_the_guest": {"neighbours_ang": "6 Al at 2.579, 2 Al at 2.587, 3 Rh at 2.974, 3 Rh at 2.979", "bader_charge_e": -2.13}, "neighbours_ang": "4 Al at 2.626, 4 Al at 2.631, 2 Rh at 2.932, 4 Rh at 2.943", "move_off_the_site_ang": 0.01, "bader_charge_e": -0.07, "moment_muB": 3.31, "segregation_on_the_coarser_mesh_eV": -0.014}}, {"height_ang": 11.64, "role": "the reference", "stands_at_eV": 0.0, "r2SCAN": {"without_the_guest": {"neighbours_ang": "8 Al at 2.580, 6 Rh at 2.978", "bader_charge_e": -2.14}, "neighbours_ang": "4 Al at 2.579, 4 Al at 2.615, 2 Rh at 2.947, 2 Rh at 2.956, 2 Rh at 2.975", "move_off_the_site_ang": 0.0, "bader_charge_e": -0.48, "moment_muB": 2.71}}], "relaxation_volume_at_the_reference_from_the_cell's_pressure_r2SCAN_ang3": 0.6, "clean_fault_r2SCAN": {"energy_mJ_per_m2": 744, "expansion_along_the_normal_ang": 0.2, "volume_for_each_site_ang3": 13.33}, "perfect_crystal_r2SCAN": {"space_group": "Pm-3m (221)", "unstrained_cell_to_which_the_indices_refer": {"a_ang": 2.979, "b_ang": 2.979, "c_ang": 2.979, "alpha": 90.0, "beta": 90.0, "gamma": 90.0}, "bulk_modulus_at_fixed_shape_and_sites_GPa": 213}, "structures_r2SCAN": {"about": "The atoms are those nearest the guest, in Å from it, with z along the fault's normal.", "cell_ang": [[0.0, 8.425, 0.0], [-8.936, 0.0, 0.0], [-1.489, 0.828, 23.366]], "at_a_height_of_1.15_ang": ["Mn 0.000 0.000 0.000", "Al -0.003 1.299 -2.275", "Al -1.568 -2.106 0.062", "Al 1.571 -2.106 0.063", "Al -1.511 0.034 2.218", "Al 1.514 0.034 2.218", "Al -1.511 2.243 0.049", "Al 1.515 2.243 0.050", "Rh -1.478 -0.855 -2.197", "Rh 1.479 -0.856 -2.197", "Rh 2.903 0.109 0.153", "Rh -2.905 0.109 0.155", "Rh 0.002 -2.027 2.186", "Rh 0.002 2.096 2.193", "Al -0.002 -2.958 -2.157", "Al 2.973 1.243 -2.162", "Al -2.977 1.243 -2.162", "Rh 0.001 -4.109 0.140", "Rh -2.983 -2.072 2.248", "Rh 2.987 -2.072 2.248", "Rh -2.977 2.136 2.242", "Rh 2.982 2.136 2.242", "Rh 1.491 3.346 -2.258", "Rh -1.492 3.347 -2.260", "Rh 0.002 0.024 4.324", "Al -0.001 -0.809 -4.271", "Al 2.992 -2.977 -2.173", "Al -2.996 -2.977 -2.173"], "at_the_reference": ["Mn 0.000 0.000 0.000", "Al -1.484 -0.015 2.110", "Al -1.486 2.108 -0.012", "Al 1.484 0.015 -2.110", "Al 1.486 -2.108 0.012", "Al -1.508 -2.134 0.006", "Al 1.508 2.134 -0.006", "Al -1.511 0.009 -2.135", "Al 1.511 -0.009 2.135", "Rh -0.011 -2.083 -2.084", "Rh 0.011 2.083 2.084", "Rh 2.956 0.005 0.006", "Rh -2.956 -0.005 -0.006", "Rh -0.002 2.107 -2.101", "Rh 0.002 -2.107 2.101", "Rh -2.972 2.099 2.101", "Rh 2.972 -2.099 -2.101", "Rh -0.005 0.006 -4.208", "Rh 0.005 -0.006 4.208", "Rh 0.000 4.213 0.000", "Rh -2.979 -2.115 2.107", "Rh 2.979 2.115 -2.107", "Rh 2.987 2.106 2.107", "Rh -2.987 -2.106 -2.107", "Rh -2.985 2.112 -2.109", "Rh 2.985 -2.112 2.109"]}, "notes_on_the_results": {"doubts": ["In PBEsol the largest moments at the main sites are 0.5, 3.09 and 2.72 μB, unlike r²SCAN's, so its energies are of another magnetic state.", "In RPBE the largest moments at the main sites are 1.36, 3.31 and 3.04 μB, unlike r²SCAN's, so its energies are of another magnetic state."]}, "run_times": ["r²SCAN relaxation of the perfect crystal, in the DFT code (2 atoms): 13 s on 8 vCPUs (AMD EPYC).", "a search of a boundary's structures on the learned potential PET-MAD (22 atoms): 45 s on 16 vCPUs (AMD EPYC).", "r²SCAN relaxation of a fault, with single points of it and of the perfect crystal, in the DFT code (22 atoms): 514 s on 16 vCPUs (AMD EPYC).", "a search of a guest's sites and forms on the learned potential PET-MAD (132 atoms): 33 s on 16 vCPUs (Intel Xeon).", "r²SCAN runs of the wide cell without a guest, in the DFT code, 2 runs (132 atoms): 329 to 451 s each on 16 vCPUs (AMD EPYC, Intel Xeon 6975P-C).", "r²SCAN relaxation and single point of a guest at one site, in the DFT code (132 atoms): 1,277 s on 32 vCPUs (AMD EPYC).", "r²SCAN relaxation and single point of a guest at one site, in the DFT code, 4 runs (132 atoms): 60 to 98 s each on one H100.", "PBEsol search for the perfect crystal's volume, in the DFT code (2 atoms): 5 s on 8 vCPUs (AMD EPYC).", "PBEsol single points on r²SCAN's structures, in the DFT code (132 atoms): 1,178 s on 16 vCPUs (Intel Xeon).", "PBEsol single points on r²SCAN's structures, in the DFT code, 2 runs (132 atoms): 32 s each on one H100.", "RPBE search for the perfect crystal's volume, in the DFT code (2 atoms): 7 s on 8 vCPUs (AMD EPYC).", "RPBE single points on r²SCAN's structures, in the DFT code (132 atoms): 1,008 s on 16 vCPUs (AMD EPYC 9755).", "RPBE single points on r²SCAN's structures, in the DFT code, 2 runs (132 atoms): 32 s each on one H100."]}